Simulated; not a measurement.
{"film": "amorphous Ga–Zn oxide (Ga:Zn = 1:5)", "defect": "two H in an oxygen vacancy", "series": "Pairs of H in oxygen vacancies in amorphous Ga–Zn oxide (Ga:Zn = 1:5), from site to site", "method": "Plane-wave PAW DFT in our DFT code, at the one k-point (¼, ¼, ¼) and at the film's own fixed lattice. r²SCAN found the structures, with the middle of a smooth cutoff at 330 eV in the searches and then at 540 eV. HSE06, DD-PBE0 and HISS are single points at those structures, at 510 eV. DD-PBE0 has 1/ε∞ = 0.288 of exact exchange, by the film's calculated ε∞, and HISS is a double range-separated hybrid. An even number of electrons was relaxed without spin, and then tested for a lower magnetic state in r²SCAN, but in the hybrids only at saddles with a narrow gap. \"HSE06, relaxed\" is no single point, but has each structure converged again in HSE06. At each charge DFT relaxed starting structures about the site, and for a full shell that stayed there a learned potential proposed more. The lowest form at the site was taken, which needn't be the lowest in the cell. Where hops were searched, it then settled, step by step, into any lower minimum that it reaches with its electrons kept, either over less than 0.2 eV or, if that minimum is no hop away, by a way no higher than its lowest hop. Values are for the settled form unless they say otherwise. At charge 0 only forms with both H on metals were searched, and others may lie lower. At +2, which was searched less widely, the pair is H₂, or one H on metal with a hydroxyl near it. A hop moves an O or H by over 1.5 Å to another site, or changes what an H is bonded to. It keeps any trapped electrons at every minimum and saddle on its way, and in r²SCAN has a barrier back of at least 0.15 eV. Its barrier is r²SCAN's highest saddle over the start, with no zero-point energy or correction for images. Where it has several, those within 0.1 eV of that one were tested too, and some lower ones, as where its prefactor is large. Its rate adds the waiting time over any of them that lengthens the wait by a quarter or more in some method. An untested one may still be the slowest. A rate is along that one way, and counts no time in any minimum but the start. A hop's end may fall further. A single hop may be undone, so these aren't the activation energies of diffusion. Climbing-image nudged elastic bands (NEBs) ran towards the likeliest neighbouring minima. A saddle was sought at each hump, and any that converged was relaxed down both sides, until saddles, or NEBs with no hump, joined the two ends, or a few rounds had run. The lowest hops found are given, with each sort of end in turn. Rates are from harmonic transition-state theory with quantum modes and no thermal expansion, times Skodje and Truhlar's tunnelling factor for a parabolic barrier. A prefactor is one saddle's rate divided by exp(−barrier/kT), so it includes the zero-point energy, which the barrier leaves out. Every method's rate has r²SCAN's prefactor, in which any other mode within 15 cm⁻¹ of zero counts as 15. The modes are the whole cell's, at the lower cutoff. Structures and charges are r²SCAN's. In, Ga and Zn count as bonded to O within 2.65, 2.35 and 2.5 Å, and to H within 2.45, 2.2 and 2.25. A bond to O is broken or made if it passes that by 0.15 Å on both sides. Coordinates are in Å from the O, the vacant site, the H or the middle of two H.", "film's_making": "The film is modelled by 7 cubic, periodic and stoichiometric cells of 150 atoms, with no surface and no hydrogen of their own. A learned potential cooled each from a melt, at 30 K/ps from 1,900 to 700 K, at no pressure. Most compositions were cooled more slowly, but those like this one then tend to crystallise. 1 more of this film's cells was dropped for beginning to crystallise. r²SCAN relaxed the cells to zero pressure, though a cube keeps a shear stress of about 1 GPa, and aged them: it put a vacancy (neutral, and +2) or a proton at each O, or a hydride beside each metal atom, relaxed, undid that and relaxed again, and kept any form that was over 0.04 eV lower with no O–O or metal–metal bond. A wider search can still find lower ones. A sputtered or ALD film isn't made so, and its structure may differ.", "known_errors": "At 34 sites r²SCAN's search was repeated with twice the effort and another seed. Of their 50 lowest barriers, 37 stayed within 0.05 eV. The rest moved by a median of 24%, and three several-fold, mostly as the defect began in another form. At the full cutoff and with opposite finite differences, 12 hops' r²SCAN prefactors moved by 0.08 of a decade (root mean square; 20%), but the harmonic approximation itself wasn't tested. Converged again in cells eight times as large, in r²SCAN at the lower cutoff, 61 barriers moved by 0.10 eV (root mean square; 12% of their mean), and most where the defect rearranges the film widely. Nine more had saddles whose filled level lay over r²SCAN's conduction edge or within 0.3 eV of it, and at least four of those ionised. Even with their electrons kept at the defect, the nine fell by 25% on average (17% in HSE06 at those structures), and two by over 75%. At the same structures, 31 r²SCAN barriers differed in VASP by 0.05 eV (root mean square; 6%). Against the RPA at the same structures, 36 barriers of defects with H were on average 12% lower in r²SCAN, and 7 to 8% in HSE06 and DD-PBE0, while HISS's scattered by 12%. For 24 of bare vacancies, the root mean square difference was 5% in HSE06 and DD-PBE0, 10% in r²SCAN and 14% in HISS.", "lab_check": "We found no measured barrier or rate that is known to be this defect's, so these values are unchecked. Models of films' anneals and transistors' drift that were built on like calculations have missed their tests against measurements.", "cell": {"atoms": "Ga12 Zn60 O78", "side_Å": 12.43, "film's_density_g/cm³": 5.27}, "site": "cell 2, site 108 (Zn4), an O that was chosen at random, apart from its cell's others", "charges": [{"charge": "0", "start": {"vacant_O_site_in_the_perfect_film": {"its_metals_(and_how_many_O_each_has)": "Zn at 1.82 Å (3 O), Zn at 2.05 Å (4 O), Zn at 2.12 Å (4 O), Zn at 2.18 Å (4 O)", "Bader_charge_e": -1.25, "electron's_potential_energy_over_the_mean_at_O_eV": -0.17}, "hydrogen_is": "two H on metals", "hydrogen": [{"nearest_O_Å": 2.696, "its_metals": "Zn at 1.66 Å (3 O), Zn at 1.72 Å (2 O), Zn at 2.11 Å (3 O)", "other_H_Å": 2.696, "Bader_charge_e": -0.46}, {"nearest_O_Å": 2.805, "its_metals": "Zn at 1.62 Å (2 O), Zn at 1.75 Å (3 O)", "other_H_Å": 2.696, "Bader_charge_e": -0.44}]}, "search": "61 relaxations at neighbouring places, 22 NEBs and 28 saddles", "hops": [{"hop": "H moves among the metals", "saddles_on_the_way": 2, "H_moves_Å": [1.77, 0.84], "film's_change": {"furthest_move": "Zn by 1.74 Å", "move_over_0.5_Å": "2 Zn and 1 O", "bonds_broken": "2 Zn–O", "bonds_made": "1 Zn–O"}, "saddle": {"its_unstable_mode_moves_most": "H", "hydrogen": [{"nearest_O_Å": 2.817, "its_metals": "Zn at 1.62 Å (2 O)", "other_H_Å": 2.613, "Bader_charge_e": -0.43}, {"nearest_O_Å": 2.74, "its_metals": "Zn at 1.69 Å (2 O), Zn at 1.70 Å (3 O)", "other_H_Å": 2.613, "Bader_charge_e": -0.45}], "atoms_within_3.5_Å_of_the_moving_H_xyz": "H 0.00 0.00 0.00; Zn 1.24 -0.52 -0.90; Zn -0.66 -2.20 0.88; H 0.58 -1.72 -1.88; Zn -0.99 0.32 2.51; O 2.61 -0.92 0.49; Zn 2.26 0.63 1.56; O 0.75 1.01 2.58; O -2.45 1.04 1.42; Zn 0.76 2.91 -0.42; O -1.07 2.65 -1.10; Ga -2.44 2.17 0.03; O -1.46 -1.57 2.49; O 2.82 0.16 -1.98; Zn -0.80 -2.69 -2.05", "imaginary_wavenumber_cm⁻¹": 328}, "end": {"hydrogen_is": "two H on metals", "hydrogen": [{"nearest_O_Å": 2.778, "its_metals": "Zn at 1.72 Å (3 O), Zn at 1.74 Å (2 O)", "other_H_Å": 2.564, "Bader_charge_e": -0.44}, {"nearest_O_Å": 2.742, "its_metals": "Zn at 1.65 Å (2 O), Zn at 1.74 Å (3 O)", "other_H_Å": 2.564, "Bader_charge_e": -0.44}]}, "end_over_the_start_eV": {"r²SCAN": 0.61, "HSE06": 0.66, "DD-PBE0": 0.68, "HISS": 0.73, "HSE06, relaxed": 0.66}, "barrier_eV": {"r²SCAN": 0.79, "HSE06": 0.83, "DD-PBE0": 0.85, "HISS": 0.91, "HSE06, relaxed": 0.83}, "barrier's_range_across_methods": {"eV": 0.12, "percent_of_their_mean": 14}, "zero-point_change_eV": -0.06, "rates": {"100 °C": {"prefactor_THz": 28.0, "log10_of_the_rate_per_second": {"r²SCAN": 2.8, "HSE06": 2.2, "DD-PBE0": 1.9, "HISS": 1.2, "HSE06, relaxed": 2.2}, "range_in_decades": 1.6, "H's_rate_over_D's": 1.6}, "250 °C": {"prefactor_THz": 20.0, "log10_of_the_rate_per_second": {"r²SCAN": 5.7, "HSE06": 5.3, "DD-PBE0": 5.1, "HISS": 4.5, "HSE06, relaxed": 5.3}, "range_in_decades": 1.2, "H's_rate_over_D's": 1.5}, "400 °C": {"prefactor_THz": 18.0, "log10_of_the_rate_per_second": {"r²SCAN": 7.3, "HSE06": 7.0, "DD-PBE0": 6.8, "HISS": 6.4, "HSE06, relaxed": 7.0}, "range_in_decades": 0.9, "H's_rate_over_D's": 1.4}}}, {"hop": "from two H on metals to one H on metal and a hydroxyl", "saddles_on_the_way": 2, "H_moves_Å": [1.49, 0.15], "film's_change": {"furthest_move": "Zn by 1.77 Å", "move_over_0.5_Å": "1 Zn and 1 O", "bonds_broken": "1 Zn–O", "bonds_made": "1 Zn–O"}, "saddle": {"its_unstable_mode_moves_most": "H", "hydrogen": [{"nearest_O_Å": 1.342, "next_O_Å": 2.77, "between_those_O_Å": 3.13, "nearest_O's_metals": "Zn at 1.92 Å (4 O), Zn at 1.97 Å (3 O), Zn at 2.00 Å (4 O)", "its_metals": "Zn at 1.88 Å (3 O), Zn at 2.00 Å (2 O), Zn at 2.18 Å (3 O)", "other_H_Å": 3.176, "Bader_charge_e": 0.06}, {"nearest_O_Å": 2.924, "its_metals": "Zn at 1.73 Å (3 O), Zn at 1.78 Å (2 O)", "other_H_Å": 3.176, "Bader_charge_e": -0.47}], "atoms_within_3.5_Å_of_the_moving_H_xyz": "H 0.00 0.00 0.00; O 0.05 -0.05 1.34; Zn 0.14 1.39 -1.25; Zn 0.68 -1.05 -1.56; Zn 1.94 -0.42 0.91; Zn -1.69 -0.76 1.75; Zn -0.04 1.90 1.78; O 1.97 -1.93 -0.28; O -0.24 2.84 0.12; O -1.75 1.71 -1.93; O 2.94 1.02 0.33; O -3.08 -0.01 0.58; H -0.47 -2.27 -2.17; Ga -3.08 1.16 -0.80", "imaginary_wavenumber_cm⁻¹": 1254}, "end": {"hydrogen_is": "one H on metal and a hydroxyl", "hydrogen": [{"nearest_O_Å": 1.004, "next_O_Å": 2.85, "between_those_O_Å": 3.17, "nearest_O's_metals": "Zn at 1.97 Å (4 O), Zn at 2.08 Å (4 O), Zn at 2.08 Å (3 O)", "other_H_Å": 3.536, "Bader_charge_e": 0.48}, {"nearest_O_Å": 2.874, "its_metals": "Zn at 1.71 Å (3 O), Zn at 1.79 Å (2 O)", "other_H_Å": 3.536, "Bader_charge_e": -0.46}], "trapped_electrons": {"of_the_highest_filled_level": "Zn with 2 O has 18% (and gains 0.57 e), Zn with 3 O has 17% (and gains 0.45 e)", "closest_of_those_metals": "Zn–Zn at 2.48 Å, against 3.48 in the perfect film"}}, "end_over_the_start_eV": {"r²SCAN": 0.91, "HSE06": 0.93, "DD-PBE0": 0.98, "HISS": 1.14, "HSE06, relaxed": 0.92}, "barrier_eV": {"r²SCAN": 1.21, "HSE06": 1.3, "DD-PBE0": 1.37, "HISS": 1.57, "HSE06, relaxed": 1.3}, "barrier's_range_across_methods": {"eV": 0.36, "percent_of_their_mean": 26}, "zero-point_change_eV": -0.11, "rates": {"100 °C": {"prefactor_THz": 240.0, "log10_of_the_rate_per_second": {"r²SCAN": -2.0, "HSE06": -3.2, "DD-PBE0": -4.2, "HISS": -6.8, "HSE06, relaxed": -3.2}, "range_in_decades": 4.8, "H's_rate_over_D's": 3.8}, "250 °C": {"prefactor_THz": 71.0, "log10_of_the_rate_per_second": {"r²SCAN": 2.2, "HSE06": 1.3, "DD-PBE0": 0.6, "HISS": -1.3, "HSE06, relaxed": 1.3}, "range_in_decades": 3.4, "H's_rate_over_D's": 2.4}, "400 °C": {"prefactor_THz": 42.0, "log10_of_the_rate_per_second": {"r²SCAN": 4.5, "HSE06": 3.9, "DD-PBE0": 3.3, "HISS": 1.9, "HSE06, relaxed": 3.9}, "range_in_decades": 2.7, "H's_rate_over_D's": 1.9}}, "notes": ["At the end, in r²SCAN, the highest filled level lies over the conduction edge or within 0.3 eV of it, so in a larger cell the band may take its electrons."]}, {"hop": "from two H on metals to H₂", "saddles_on_the_way": 2, "H_moves_Å": [2.56, 2.21], "film's_change": {"furthest_move": "Zn by 1.72 Å", "move_over_0.5_Å": "3 Zn", "bonds_broken": "1 Zn–O", "bonds_made": "1 Zn–O"}, "saddle": {"its_unstable_mode_moves_most": "H", "hydrogen": [{"nearest_O_Å": 3.061, "its_metals": "Zn at 1.65 Å (2 O)", "other_H_Å": 1.039, "Bader_charge_e": -0.07}, {"nearest_O_Å": 2.781, "its_metals": "Zn at 1.80 Å (3 O)", "other_H_Å": 1.039, "Bader_charge_e": -0.25}], "atoms_within_3.5_Å_of_the_moving_H_xyz": "H 0.00 0.00 0.00; H -0.34 -0.95 -0.26; Zn 1.59 0.41 0.15; Zn -1.01 -2.46 -0.99; Zn 0.77 2.74 0.47; Zn -0.89 0.14 -2.85; O 2.61 -0.64 1.46; Zn -0.83 -2.28 1.93; O -1.11 2.97 -0.16; O 3.11 0.43 -1.07", "imaginary_wavenumber_cm⁻¹": 393}, "end": {"hydrogen_is": "H₂", "hydrogen": [{"nearest_O_Å": 2.648, "its_metals": "Zn at 2.16 Å (3 O)", "other_H_Å": 0.78, "Bader_charge_e": -0.15}, {"nearest_O_Å": 1.868, "other_H_Å": 0.78, "Bader_charge_e": 0.11}], "trapped_electrons": {"of_the_highest_filled_level": "Zn with 2 O has 27% (and gains 0.72 e), Zn with 3 O has 16% (and gains 0.32 e)", "closest_of_those_metals": "Zn–Zn at 2.42 Å, against 3.48 in the perfect film"}}, "end_over_the_start_eV": {"r²SCAN": 1.54, "HSE06": 1.65, "DD-PBE0": 1.71, "HISS": 1.87, "HSE06, relaxed": 1.64}, "barrier_eV": {"r²SCAN": 1.85, "HSE06": 2.1, "DD-PBE0": 2.21, "HISS": 2.42, "HSE06, relaxed": 2.09}, "barrier's_range_across_methods": {"eV": 0.57, "percent_of_their_mean": 27}, "zero-point_change_eV": -0.12, "rates": {"100 °C": {"prefactor_THz": 280.0, "log10_of_the_rate_per_second": {"r²SCAN": -10.6, "HSE06": -13.9, "DD-PBE0": -15.4, "HISS": -18.3, "HSE06, relaxed": -13.8}, "range_in_decades": 7.7, "H's_rate_over_D's": 2.1}, "250 °C": {"prefactor_THz": 130.0, "log10_of_the_rate_per_second": {"r²SCAN": -3.7, "HSE06": -6.1, "DD-PBE0": -7.2, "HISS": -9.2, "HSE06, relaxed": -6.0}, "range_in_decades": 5.5, "H's_rate_over_D's": 1.7}, "400 °C": {"prefactor_THz": 91.0, "log10_of_the_rate_per_second": {"r²SCAN": 0.1, "HSE06": -1.8, "DD-PBE0": -2.6, "HISS": -4.2, "HSE06, relaxed": -1.7}, "range_in_decades": 4.3, "H's_rate_over_D's": 1.5}}}]}], "note_on_the_runs": "A run of rough relaxations has up to four, with the time of all and the steps of the longest.", "run_times": ["rough r²SCAN relaxations of a search, in our DFT code, 16 runs (151 atoms): 351 to 1,397 s each on 4 vCPUs (AMD EPYC, Intel Xeon).", "rough r²SCAN bands, with their saddles and descents, in our DFT code, 22 runs (151 atoms): 197 to 5,292 s each on 4 vCPUs (AMD EPYC, Intel Xeon).", "r²SCAN saddle search and single point, in our DFT code, 3 runs (151 atoms): 217 to 539 s each on 8 vCPUs (AMD EPYC, Intel Xeon).", "single points in HSE06, DD-PBE0, HISS, with the search for lower states, in our DFT code, 6 runs (151 atoms): 37 to 59 s each on one H100.", "HSE06 saddle search and single point, in our DFT code, 3 runs (151 atoms): 25 to 37 s each on one H100.", "r²SCAN relaxation and single point, in our DFT code, 3 runs (151 atoms): 120 to 454 s each on 8 vCPUs (AMD EPYC, Intel Xeon).", "HSE06 relaxation and single point, in our DFT code, 3 runs (151 atoms): 21 to 27 s each on one H100.", "the whole cell's rough r²SCAN force constants, by finite differences, in our DFT code, 4 runs (151 atoms): 142 to 152 s each on one H100."]}